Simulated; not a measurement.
{"title": "Ordered monolayers of R–PO(OH)₂ (R = pentafluorophenyl) on bare Pt(111)", "method": "Plane-wave PAW DFT in VASP 6.6.1, at 0 K with no vibrations. rev-vdW-DF2 relaxed the structures, and r²SCAN+rVV10, optB88-vdW and BEEF-vdW are single points on those. The three vdW-DFs use VASP's recommended PAW datasets at 500 eV, and r²SCAN+rVV10 harder ones at 600 eV. The single points have real-space projectors, a dipole correction and on a metal a finer mesh of k-points than the relaxations. Smearing is Gaussian, of 0.15 eV on a metal and otherwise 0.03, and energies are extrapolated to none. At each density, rigid molecules with extended chains were packed from random starts, the learned potential PET-MAD-S with D3 relaxed and varied the best of those, and DFT relaxed the lowest few. The free molecule is the lowest of up to four conformers, with its chain extended. A second search on the potential began from the lowest arrangements of the heads and their protons that it had found with ethyl tails. Further searches started with a ring lying flat on the face, and at each density also with an upright molecule beside it. That one had to stay bound to the face.", "known_errors": "This kind of calculation missed our marks against measured monolayers, each of which was compared at its measured density, or else at the one with the lowest energy per molecule. For 33 layers the change of work function was off by 0.5 to 0.6 eV (69 to 87%, by the functional), mostly too negative, which is about as poor as guessing one value. Only 8 of those were measured from a clean face, and there rev-vdW-DF2 was off by 0.4 eV (56%). The tilts of 22 were off by 23° (109%), mostly too large. The thicknesses of 13 were off by 18%, and the densities of 18 by 19%, both mostly too small. The energies are unchecked. A second, harder search of 55 random layers found a packing over 0.1 eV lower for 3 of them, by up to 0.3 eV (16%). It moved their changes of work function, which depend strongly on the packing, by about 0.14 eV (12%) on average, and by up to 1.6 eV. Finer k-points moved 16 layers' energies by at most 0.02 eV (0.3% on average). The layer is a perfect crystal with at most three molecules in its cell, on a flat face. So small a cell can space the heads unevenly, which overstates a layer's crowding. A real layer has disordered chains, domains and pinholes, and may rebuild the face, as thiolates do on Cu, Ag and Au by binding adatoms. The search started from the stated form of the head, with acidic protons free to move, so another form may be lower. No barrier to forming the layer, or to its falling apart, was calculated. The energies leave out the entropy that a gas loses on binding, and any solvent, so they don't by themselves say which density forms. ", "face": {"name": "bare Pt(111)", "made": "The slab was cut from the bulk crystal, with 4 atomic layers. The lowest 2 are held at the bulk's places. It keeps the lattice constants of r²SCAN+rVV10, and was relaxed again in each layer's own cell."}, "molecule": {"formula": "C₆H₂F₅O₃P", "smiles": "OP(=O)(O)c1c(F)c(F)c(F)c(F)c1F", "R": "pentafluorophenyl"}, "equation": "R–PO(OH)₂ → RPO₃H* + ½ H₂", "notation": "* marks what is on the face, and a negative energy is downhill from the clean face and the gas. A tilt is from the face's normal, and the thickness runs from the clean face's highest atom to each molecule's highest, both other than H, and is averaged over the cell's molecules. The change of work function is that of the vacuum level over the face, against that under the slab.", "layers": [{"molecules_per_nm²": 4.28, "area_per_molecule_Å²": 23.4, "molecules_in_the_cell": 2, "k_points": "4×9", "energy_of_the_equation_per_molecule_eV": {"rev-vdW-DF2": -1.12, "r²SCAN+rVV10": -1.45, "optB88-vdW": -1.43, "BEEF-vdW": -0.51}, "energy_per_area_in_rev-vdW-DF2_eV_per_nm²": -4.8, "change_of_work_function_eV": {"rev-vdW-DF2": -0.44, "r²SCAN+rVV10": -0.44, "optB88-vdW": -0.36, "BEEF-vdW": -0.2}, "work_function_of_the_clean_slab_eV": {"rev-vdW-DF2": 5.99, "r²SCAN+rVV10": 5.84, "optB88-vdW": 5.99, "BEEF-vdW": 5.92}, "tilt_of_each_tail_degrees": [26, 8], "thickness_Å": 8.5, "each_molecule's_bonds_to_the_face_Å": ["O–Pt 2.15, O–Pt 2.19", "O–Pt 2.15, O–Pt 2.23"], "packings_relaxed_with_the_potential": 236, "DFT's_other_packings_above_it_eV_per_molecule": [0.0, 0.01, 0.07]}, {"molecules_per_nm²": 3.75, "area_per_molecule_Å²": 26.7, "molecules_in_the_cell": 2, "k_points": "4×9", "energy_of_the_equation_per_molecule_eV": {"rev-vdW-DF2": -1.19, "r²SCAN+rVV10": -1.51, "optB88-vdW": -1.54, "BEEF-vdW": -0.78}, "energy_per_area_in_rev-vdW-DF2_eV_per_nm²": -4.5, "change_of_work_function_eV": {"rev-vdW-DF2": -0.49, "r²SCAN+rVV10": -0.47, "optB88-vdW": -0.41, "BEEF-vdW": -0.25}, "work_function_of_the_clean_slab_eV": {"rev-vdW-DF2": 5.99, "r²SCAN+rVV10": 5.84, "optB88-vdW": 5.99, "BEEF-vdW": 5.92}, "tilt_of_each_tail_degrees": [9, 9], "thickness_Å": 8.8, "each_molecule's_bonds_to_the_face_Å": ["O–Pt 2.17, O–Pt 2.26", "O–Pt 2.18, O–Pt 2.26"], "packings_relaxed_with_the_potential": 236, "DFT's_other_packings_above_it_eV_per_molecule": [0.03, 0.05], "notes_on_the_results": {"doubts": ["One of the face's Pt has moved by 1.0 Å under the layer, and the values include that change of the face."]}}, {"molecules_per_nm²": 3.0, "area_per_molecule_Å²": 33.4, "molecules_in_the_cell": 1, "k_points": "6×9", "energy_of_the_equation_per_molecule_eV": {"rev-vdW-DF2": -1.04, "r²SCAN+rVV10": -1.29, "optB88-vdW": -1.27, "BEEF-vdW": -0.6}, "energy_per_area_in_rev-vdW-DF2_eV_per_nm²": -3.1, "change_of_work_function_eV": {"rev-vdW-DF2": -0.37, "r²SCAN+rVV10": -0.37, "optB88-vdW": -0.33, "BEEF-vdW": -0.16}, "work_function_of_the_clean_slab_eV": {"rev-vdW-DF2": 5.98, "r²SCAN+rVV10": 5.84, "optB88-vdW": 6.0, "BEEF-vdW": 5.92}, "tilt_of_each_tail_degrees": [27], "thickness_Å": 8.2, "each_molecule's_bonds_to_the_face_Å": ["O–Pt 2.11, O–Pt 2.24"], "packings_relaxed_with_the_potential": 192, "DFT's_other_packings_above_it_eV_per_molecule": [0.04, 0.05]}], "between_the_densities": {"molecules_per_nm²_with_the_lowest_energy_per_molecule": {"rev-vdW-DF2": 3.75, "r²SCAN+rVV10": 3.75, "optB88-vdW": 3.75, "BEEF-vdW": 3.75}, "one_density_is_within_0.05_eV_of_the_lowest_in_every_method": true, "energy_of_each_added_molecule_eV": {"from 3.00 to 3.75 per nm²": {"rev-vdW-DF2": -1.8, "r²SCAN+rVV10": -2.4, "optB88-vdW": -2.6, "BEEF-vdW": -1.5}, "from 3.75 to 4.28 per nm²": {"rev-vdW-DF2": -0.6, "r²SCAN+rVV10": -1.1, "optB88-vdW": -0.7, "BEEF-vdW": 1.3}}, "note": "An added molecule's energy is a small difference between two layers, which magnifies their errors several times."}, "structure_of_one_layer": {"molecules_per_nm²": 3.75, "cell_Å": [[-11.102, 0.0, 0.0], [0.0, -4.807, 0.0], [0.0, 0.0, 36.0]], "atoms_Å": ["Pt -2.78 -3.21 1.00 held", "Pt -1.39 -4.01 3.27 held", "Pt 0.37 -0.21 5.57", "Pt -8.78 -1.34 7.95", "Pt 0.00 -3.21 1.00 held", "Pt -9.71 -4.01 3.27 held", "Pt -7.96 -0.25 5.57", "Pt -6.04 -1.34 7.88", "Pt -1.39 -0.80 1.00 held", "Pt 0.00 -1.60 3.27 held", "Pt -9.34 -2.63 5.63", "Pt -7.42 -3.74 7.89", "Pt -8.33 -3.21 1.00 held", "Pt -6.94 -4.01 3.27 held", "Pt -5.17 -0.19 5.59", "Pt -3.24 -1.34 7.94", "Pt -9.71 -0.80 1.00 held", "Pt -8.33 -1.60 3.27 held", "Pt -6.57 -2.62 5.55", "Pt -4.69 -3.76 7.94", "Pt -5.55 -3.21 1.00 held", "Pt -4.16 -4.01 3.27 held", "Pt -2.41 -0.25 5.58", "Pt -0.49 -1.35 7.89", "Pt -6.94 -0.80 1.00 held", "Pt -5.55 -1.60 3.27 held", "Pt -3.79 -2.63 5.59", "Pt -1.86 -3.74 7.89", "Pt -4.16 -0.80 1.00 held", "Pt -2.78 -1.60 3.27 held", "Pt -1.02 -2.63 5.55", "Pt 0.91 -3.75 7.95", "O -4.82 -3.51 10.09", "P -3.60 -2.85 10.71", "O -3.22 -1.46 10.20", "O -2.31 -3.79 10.56", "C -3.90 -2.74 12.50", "C -3.16 -1.86 13.30", "F -2.22 -1.05 12.76", "C -3.35 -1.76 14.68", "F -2.63 -0.88 15.40", "C -4.29 -2.58 15.30", "F -4.49 -2.50 16.62", "C -5.03 -3.48 14.54", "F -5.91 -4.30 15.14", "C -4.83 -3.56 13.16", "F -5.57 -4.47 12.49", "H -2.54 -4.78 10.57", "O -10.30 -3.89 10.20", "P -9.92 -5.27 10.72", "O -8.68 -5.93 10.11", "O -11.20 -6.21 10.57", "C -9.63 -5.15 12.51", "C -10.37 -4.26 13.30", "F -11.31 -3.45 12.75", "C -10.19 -4.15 14.68", "F -10.92 -3.26 15.39", "C -9.25 -4.96 15.31", "F -9.07 -4.87 16.64", "C -8.52 -5.87 14.56", "F -7.64 -6.69 15.18", "C -8.70 -5.96 13.18", "F -7.97 -6.89 12.54", "H -10.97 -7.20 10.57"]}, "run_times": ["rev-vdW-DF2 relaxation of a molecule in VASP, with the learned potential PET-MAD-S choosing the steps, 3 runs (17 atoms): 539 to 805 s each on 32 vCPUs (AMD EPYC).", "single points of a molecule in VASP, in rev-vdW-DF2, optB88-vdW, BEEF-vdW (17 atoms): 425 s on 32 vCPUs (AMD EPYC).", "single points of a molecule in VASP, in r²SCAN+rVV10 (17 atoms): 292 s on 32 vCPUs (AMD EPYC).", "rev-vdW-DF2 relaxation of a molecule in VASP, with the learned potential PET-MAD-S choosing the steps (2 atoms): 160 s on 8 vCPUs (AMD EPYC).", "single points of a molecule in VASP, in rev-vdW-DF2, optB88-vdW, BEEF-vdW (2 atoms): 206 s on 8 vCPUs (AMD EPYC).", "single points of a molecule in VASP, in r²SCAN+rVV10 (2 atoms): 183 s on 8 vCPUs (AMD EPYC).", "search over packings with the learned potential PET-MAD-S and D3, 15 runs (52 to 72 atoms): 228 to 686 s each on 32 vCPUs (AMD EPYC, Intel Xeon).", "rev-vdW-DF2 relaxation in VASP, with the learned potential PET-MAD-S choosing the steps, 8 runs (60 to 72 atoms): 1,427 to 5,736 s each on 32 vCPUs (AMD EPYC, Intel Xeon).", "rev-vdW-DF2 relaxation in VASP, with the learned potential PET-MAD-S choosing the steps, 12 runs (20 to 40 atoms): 561 to 3,483 s each on 16 vCPUs (AMD EPYC, Intel Xeon).", "single points in VASP, in rev-vdW-DF2, optB88-vdW, BEEF-vdW, 4 runs (60 to 64 atoms): 2,350 to 3,520 s each on 32 vCPUs (AMD EPYC, Intel Xeon).", "single points in VASP, in r²SCAN+rVV10, 6 runs (20 to 64 atoms): 2,941 to 11,185 s each on 32 vCPUs (AMD EPYC).", "single points in VASP, in rev-vdW-DF2, with spin, 2 runs (60 to 64 atoms): 705 to 1,662 s each on 32 vCPUs (AMD EPYC).", "single points in VASP, in rev-vdW-DF2, optB88-vdW, BEEF-vdW, 6 runs (20 to 36 atoms): 2,305 to 2,770 s each on 16 vCPUs (AMD EPYC, Intel Xeon).", "search over packings with the learned potential PET-MAD-S and D3, 7 runs (32 to 36 atoms): 155 to 362 s each on 16 vCPUs (AMD EPYC, Intel Xeon).", "single points in VASP, in rev-vdW-DF2, with spin (36 atoms): 922 s on 16 vCPUs (Intel Xeon)."]}